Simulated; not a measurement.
{"formula": "Mn4P6ON12", "space_group": "I-43m", "property": "effective masses", "method": {"name": "r²SCAN without spin–orbit coupling or phonons, as the bare bands' conductivity masses, averaged over each edge's carriers at 300 K", "program": "The DFT code and BoltzTraP2 26.3.1", "known_error": "We have no test on magnets, whose masses depend strongly on the functional."}, "notes": ["The distance to the next band is the least at one k-point, among the states within 0.1 eV of the edge.", "The moments are held in their order, which a real crystal may have lost at 300 K. Another order, even of nearly the same energy, can halve or double a heavy mass.", "The remaining notes are on the crystal's structure and ground state.", "r²SCAN can choose the wrong magnetic order, or give one to a crystal that really has none."], "caution": "Some of these results are doubtful; see the notes after them.", "values": {"electron_mass_mₑ": 1.3, "electron_density_of_states_mass_mₑ": 1.0, "effective_density_of_conduction_states_at_300_K_per_cm3": 2.6e+19, "conduction_bottom_at": "Γ", "distance_to_the_next_conduction_band_of_its_spin_eV": 0.09, "hole_mass_mₑ": 2.2, "hole_density_of_states_mass_mₑ": 4.1, "effective_density_of_valence_states_at_300_K_per_cm3": 2.1e+20, "valence_top_at": "Γ", "distance_to_the_next_valence_band_of_its_spin_eV": 0.06}, "structure": {"cell": {"a": 8.143}, "sites": [["Mn", "8c", 0.1473, 0.1473, 0.1473], ["P", "12d", 0.25, 0.5, 0], ["O", "2a", 0, 0, 0], ["N", "24g", 0.1398, 0.1398, 0.4082]], "relaxed_in": "r²SCAN", "starting_structure": "a guess, made by putting other elements into another crystal's structure, and relaxing or resizing it with learned potentials"}, "ground_state": {"method": "r²SCAN", "program": "dft", "energy_above_hull_meV_per_atom": 0, "magnetic_order": "antiferromagnetic"}, "notes_on_the_results": {"notes": ["HSE06 puts the valence top at N, so the holes' masses may differ from these.", "The remaining notes are on the crystal's structure and ground state.", "In its magnetic order, a distortion strains the crystal by up to 0.4% and shifts atoms by up to 0.02 Å, which is averaged out in the structure that is given.", "Without a U, the gap in r²SCAN of a compound with moments on an open d shell can be several times too narrow."]}, "run_times": {"this_property": ["r²SCAN single point with band energies, 6 runs (23 atoms, 192 k-points, spin-polarised): from 18 s (bands at 1 k-point) to 95 s (bands at 320 k-points) on 16 vCPUs (AMD EPYC), summing to 6.7 min.", "BoltzTraP2, band interpolation and Boltzmann transport (23 atoms, 18 bands, 512 irreducible k-points): 8 s on 4 vCPUs (Intel Xeon).", "Together these used 1.8 vCPU-hours."]}}